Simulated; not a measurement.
{"formula": "SrPd6Bi4", "space_group": "P-6m2", "property": "Bader charges", "method": {"name": "r²SCAN, with Bader's analysis of the density", "program": "our DFT code", "known_error": "In our tests on over 100 crystals, our DFT code's and VASP's mean charges of an element differed by 0.01 e in the median, and by about 0.3 e at most, in perchlorates, where our DFT code's match a calculation with all the electrons."}, "notes": ["Sites are numbered by element in the order of the structure's list, and are given only where an element's atoms differ by 0.05 e or more.", "A Bader charge is not an oxidation state: in a salt it's usually smaller, and in an alloy it also counts how the atoms share the space.", "Our own script averages the atoms' charges, and gives any maximum of the density on a bond between two like atoms of a non-metal or metalloid to those atoms.", "Electrons between the atoms, as in an electride, count as an atom's unless the density has a maximum there.", "The values leave out spin–orbit coupling."], "structure": {"cell": {"a": 7.89, "c": 4.426}, "sites": [["Sr", "1a", 0, 0, 0], ["Pd", "3j", 0.5421, 0.4579, 0], ["Pd", "3k", 0.2067, 0.7933, 0.5], ["Bi", "1c", "1/3", "2/3", 0], ["Bi", "3k", 0.8109, 0.1891, 0.5]], "relaxed_in": "r²SCAN", "starting_structure": "a guess, made by putting other elements into a known structure and scaling its cell"}, "values": {"mean_charges_e": {"Sr": 1.39, "Pd": -0.36, "Bi": 0.2}, "charges_of_unlike_sites_e": {"Pd1": -0.28, "Pd2": -0.45, "Bi1": 0.42, "Bi2": 0.13}, "mean_basin_volumes_Å3": {"Sr": 19.8, "Pd": 20.3, "Bi": 24.2}}, "ground_state": {"method": "r²SCAN", "program": "our DFT code", "energy_above_hull_meV_per_atom": 74, "magnetic_order": "none"}, "run_times": {"this_property": ["Our DFT code, r²SCAN single point with Bader charges (11 atoms, 539 k-points): 53 s on 4 vCPUs (AMD EPYC)."]}}